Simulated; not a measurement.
{"formula": "Gd3Os2O10", "space_group": "P-1", "property": "Bader charges", "method": {"name": "r²SCAN, with Bader's analysis of the density", "program": "our DFT code", "known_error": "In our tests on over 100 crystals, our DFT code's and VASP's mean charges of an element differed by 0.01 e in the median, and by about 0.3 e at most, in perchlorates, where our DFT code's match a calculation with all the electrons."}, "notes": ["Sites are numbered by element in the order of the structure's list, and are given only where an element's atoms differ by 0.05 e or more.", "A Bader charge is not an oxidation state: in a salt it's usually smaller, and in an alloy it also counts how the atoms share the space.", "Our own script averages the atoms' charges, and gives any maximum of the density on a bond between two like atoms of a non-metal or metalloid to those atoms.", "Electrons between the atoms, as in an electride, count as an atom's unless the density has a maximum there.", "The values leave out spin–orbit coupling.", "The remaining notes are on the crystal's structure and ground state.", "Without a U, r²SCAN can turn an insulating oxide or halide with moments into a metal.", "The magnetic orders were compared without spin–orbit coupling, which is strong on Os, and can change which is lowest.", "r²SCAN can give a metal moments that are too large, or that the real one lacks, and can choose the wrong order."], "caution": "The crystal's structure or ground state is in some doubt; see the notes after the results.", "structure": {"cell": {"a": 5.364, "b": 5.368, "c": 7.062, "alpha": 72.32, "beta": 71.58, "gamma": 89.02}, "sites": [["Gd", "1a", 0, 0, 0], ["Gd", "2i", 0.2571, 0.7504, 0.518], ["Os", "2i", 0.3631, 0.3679, 0.1736], ["O", "2i", 0.075, 0.571, 0.1864], ["O", "2i", 0.1087, 0.0629, 0.2846], ["O", "2i", 0.3104, 0.3517, 0.4632], ["O", "2i", 0.3755, 0.8691, 0.7719], ["O", "2i", 0.3903, 0.3134, 0.9063]], "relaxed_in": "r²SCAN", "starting_structure": "a guess, made by putting other elements into another crystal's structure, and relaxing or resizing it with learned potentials"}, "values": {"mean_charges_e": {"Gd": 2.23, "Os": 2.32, "O": -1.13}, "charges_of_unlike_sites_e": {"Gd1": 2.29, "Gd2": 2.2, "O1": -1.08, "O2": -1.2, "O3": -1.19, "O4": -1.16, "O5": -1.03}, "mean_basin_volumes_Å3": {"Gd": 14.3, "Os": 9.8, "O": 12.1}}, "ground_state": {"method": "r²SCAN", "program": "our DFT code", "energy_above_hull_meV_per_atom": 18, "magnetic_order": "antiferromagnetic", "kind_of_order_is_decided_in_this_method": false}, "notes_on_the_results": {"notes": ["The remaining notes are on the crystal's structure and ground state.", "The crystal's relaxation began in space group C2/m with 15 atoms in the primitive cell, and didn't keep that symmetry.", "The magnetic order is undecided, since the lowest states are too close to rank with confidence.", "The ground state's Fermi level lies about 0.3 eV below a gap of about 0.3 eV, with 2 holes between them for every 30 atoms."]}, "run_times": {"this_property": ["Our DFT code, r²SCAN single point with Bader charges (30 atoms, 288 k-points, spin-polarised): 12 min on 16 vCPUs (Intel Xeon)."]}}